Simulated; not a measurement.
{"formula": "Cm2CBr2", "space_group": "P-3m1", "property": "magnetic ground state among collinear orders", "method": {"name": "r²SCAN+rVV10", "program": "dft", "known_error": "On compounds of Ce, Yb and the actinides in our tests, it told rightly whether a magnet has a net moment or is an antiferromagnet in 29 of 41, and gave moments to 30 of 43 that have no magnetic order."}, "notes": ["The moments are spins alone, and a site's is that within a sphere whose radius is about 0.4 of its atom's shortest bond.", "The values with spin–orbit coupling rest on a further run, with no atom moved and the spins started along c. All the others leave it out.", "The polarisation is averaged over about 0.1 eV.", "Nearly all the compounds of Cm from which the hull is built are copies of like elements' compounds, so a missing competing phase is likelier than usual.", "Without a U, r²SCAN+rVV10 can turn an insulating oxide or halide with moments into a metal."], "caution": "Some of these results are doubtful; see the notes after them.", "values": {"magnetic_order": "ferromagnetic", "kind_of_order_is_decided_in_this_method": false, "net_moment_μB_per_formula_unit": 14.0, "magnetisation_T": 1.31, "site_moments_μB": {"Cm": 6.6, "C": -0.24}, "spin_polarisation_at_fermi_level_percent": 100, "whole_band_gap_of_the_insulating_spin_eV": 1.49, "with_spin_orbit": {"sizes_of_spin_moments_μB": {"Cm": 6.42, "C": 0.25}, "net_spin_moment_μB_per_formula_unit": 13.66}, "without_it_on_the_same_k_points": {"sizes_of_spin_moments_μB": {"Cm": 6.6, "C": 0.24}, "net_spin_moment_μB_per_formula_unit": 14.0}, "list_of_orders": [{"order": "spins opposed in none of the Cm–Cm pairs at 3.52 Å and all at 7.45 Å", "energy_meV_per_magnetic_atom": 0.0}, {"order": "parallel spins", "energy_meV_per_magnetic_atom": 0}, {"order": "spins opposed in 1/6 of the Cm–Cm pairs at 3.52 Å and 1/3 at 7.45 Å", "energy_meV_per_magnetic_atom": 11.0}, {"order": "spins opposed in 1/3 of the Cm–Cm pairs at 3.52 Å and 1/3 at 7.45 Å", "energy_meV_per_magnetic_atom": 22}, {"order": "spins opposed in all of the Cm–Cm pairs at 3.52 Å and all at 7.45 Å", "energy_meV_per_magnetic_atom": 31}]}, "structure": {"cell": {"a": 3.821, "c": 9.866}, "sites": [["Cm", "2d", "1/3", "2/3", 0.1392], ["C", "1a", 0, 0, 0], ["Br", "2d", "1/3", "2/3", 0.6609]], "relaxed_in": "r²SCAN+rVV10", "starting_structure": "a guess, made by putting other elements into a known structure and scaling its cell"}, "ground_state": {"method": "r²SCAN+rVV10", "program": "dft", "energy_above_hull_meV_per_atom": 33}, "notes_on_the_results": {"notes": ["By their coarse meshes of k-points, the list's energies can be several meV off.", "The magnetic order is undecided, since the lowest states are too close to rank with confidence. One of them has opposed spins and no net moment, and the values are for another.", "This is the lowest state found from 14 collinear starts. The list's distances and energies, per Cm, are from rougher runs with fewer k-points, on the structure relaxed from parallel spins. With the two compared states relaxed and with the full k-points, the best other state lies within 0.1 meV per Cm of it. The list leaves out further states, from +22 up.", "It is a half-metal, with its gap in the minority spin.", "r²SCAN+rVV10 can choose the wrong magnetic order in a metal."]}}